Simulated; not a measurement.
{"formula": "MgZn2TeO6", "space_group": "C2/c", "property": "lattice thermal conductivity", "of": {"temperature_K": 600}, "method": {"name": "the phonons' Boltzmann equation with three-phonon, four-phonon and isotope scattering, and wave-like tunnelling between branches, on forces from r²SCAN", "program": "The DFT code, phono3py 4.13 and FourPhonon 1.3, with our own scripts for the force constants", "known_error": "In our test of r²SCAN near 300 K on 44 crystals that are bonded in three dimensions, it lay typically 13% above single crystals' measured values and 50% above polycrystals', and one in ten was off by a factor of 2."}, "notes": ["The crystal is taken as perfectly ordered, and any mixing of its elements on one kind of site, as in a solid solution, would usually lower the conductivity, and greatly if their masses differ widely.", "The conductivity is a mean over directions, for the perfect lattice as it is at 0 K, whether or not that survives to this temperature.", "The force constants were fitted to the forces in 70 randomly displaced supercells, with Born charges found by perturbation theory with r²SCAN.", "The strongest bonds set the cubic forces' share, which says little of a loosely held atom.", "The carriers' medians are weighted by the heat that each mode carries, and that of the free path needn't be the product of the other two. These medians follow whichever modes still carry the heat, so more scattering can raise them.", "Branches are counted from the lowest at each wavevector.", "The phonons' mesh has 350 wavevectors, and a listed mode's share of the heat is that of all its equivalent wavevectors together. The modes nearest Γ also stand for the longer waves that the mesh misses, so their shares, and those of the lowest frequencies, depend on the mesh.", "Tunnelling between branches is in the conductivity, and is left out of the shares of the heat and of the medians.", "Wavevectors q are in the reciprocal axes of the conventional cell.", "The values leave out spin–orbit coupling.", "The remaining notes are on the crystal's structure and ground state.", "The gap in r²SCAN is typically 20 to 30% too narrow, by our tests."], "values": {"conductivity_W_per_m_K": 5.5, "conductivity_by_axis_W_per_m_K": {"a": 4.5, "b": 5.6, "c": 6.4}, "isotopically_pure_conductivity_W_per_m_K": 5.5, "conductivity_in_100_nm_grains_W_per_m_K": 3.6, "conductivity_by_axis_within_one_100_nm_grain_W_per_m_K": {"a": 2.8, "b": 3.5, "c": 4.4}, "frequency_below_which_heat_is_carried_in_100_nm_grains_cm-1": {"50%": 69, "90%": 185}, "percent_of_heat_by_the_lowest_three_branches_in_100_nm_grains": 76, "lattice_thermal_diffusivity_mm2_per_s": 1.6, "isochoric_heat_capacity_MJ_per_m3_K": 3.34, "heat_carriers": {"median_free_path_nm": 51, "median_speed_km_per_s": 3.2, "median_lifetime_ps": 14, "percent_of_heat_capacity_that_carries_half_the_heat": 0.4}, "frequency_below_which_heat_is_carried_cm-1": {"50%": 58, "90%": 127}, "percent_of_heat_by_frequency_cm-1": {"0 to 50": 40, "50 to 75": 30, "75 to 100": 16, "100 to 125": 4, "125 to 150": 2, "150 to 175": 1, "175 to 200": 1, "200 to 225": 1, "over 225": 5}, "percent_of_heat_by_branch": {"1": 29, "2": 34, "3": 22, "4": 3, "5": 1, "6": 1, "7 to 60": 10}, "modes_that_carry_the_most_heat": [{"branch": 3, "at": "q = (1/5, 0, 0)", "equivalent_wavevectors": 2, "frequency_cm-1": 44, "speed_km_per_s": 6.1, "lifetime_ps": 30, "percent_of_heat": 3.6}, {"branch": 3, "at": "q = (0, 1/5, 0)", "equivalent_wavevectors": 2, "frequency_cm-1": 50, "speed_km_per_s": 6.6, "lifetime_ps": 21, "percent_of_heat": 3.2}, {"branch": 2, "at": "q = (0, 1/5, 0)", "equivalent_wavevectors": 2, "frequency_cm-1": 29, "speed_km_per_s": 3.9, "lifetime_ps": 57, "percent_of_heat": 3.0}, {"branch": 2, "at": "q = (1/5, 1/5, 0)", "equivalent_wavevectors": 4, "frequency_cm-1": 36, "speed_km_per_s": 3.6, "lifetime_ps": 37, "percent_of_heat": 3.0}, {"branch": 3, "at": "q = (1/5, 1/5, 0)", "equivalent_wavevectors": 4, "frequency_cm-1": 61, "speed_km_per_s": 5.7, "lifetime_ps": 14, "percent_of_heat": 2.8}, {"branch": 1, "at": "q = (1/5, 1/5, 0)", "equivalent_wavevectors": 4, "frequency_cm-1": 33, "speed_km_per_s": 3.6, "lifetime_ps": 36, "percent_of_heat": 2.8}, {"branch": 2, "at": "q = (0, 1/5, 1/7)", "equivalent_wavevectors": 4, "frequency_cm-1": 45, "speed_km_per_s": 3.7, "lifetime_ps": 27, "percent_of_heat": 2.6}, {"branch": 3, "at": "q = (0, 0, 1/7)", "equivalent_wavevectors": 2, "frequency_cm-1": 60, "speed_km_per_s": 6.2, "lifetime_ps": 14, "percent_of_heat": 2.5}], "heat_capacity_weighted_anharmonic_linewidth_percent_of_frequency": 3.2, "cubic_forces_at_classical_thermal_displacements_percent_of_harmonic": 22, "four_phonon_percent_of_heat_carrying_phonons_scattering": 9, "tunnelling_percent_of_conductivity": 9}, "structure": {"cell": {"a": 9.642, "b": 8.989, "c": 5.307, "beta": 97.73}, "sites": [["Mg", "4e", 0, 0.0862, 0.25], ["Zn", "8f", 0.1866, 0.4026, 0.2977], ["Te", "4e", 0, 0.7377, 0.25], ["O", "8f", 0.1047, 0.2463, 0.0799], ["O", "8f", 0.1086, 0.0973, 0.6258], ["O", "8f", 0.1258, 0.406, 0.6387]], "relaxed_in": "r²SCAN", "starting_structure": "a guess, made by putting other elements into another crystal's structure, and relaxing or resizing it with learned potentials"}, "ground_state": {"method": "r²SCAN", "program": "dft", "energy_above_hull_meV_per_atom": 0, "magnetic_order": "none"}, "notes_on_the_results": {"notes": ["The conductivity would be 10% higher without four-phonon scattering, and unchanged in the relaxation-time approximation.", "Our own correction for the longest sound waves, which phono3py's mesh samples poorly, gives 17% of the conductivity.", "The grains' walls are taken to scatter every phonon. The conductivity in grains includes 0.49 W/(m K) of tunnelling, which was calculated again with the walls' scattering added to the modes' widths. The values by axis within one grain include tunnelling.", "Tunnelling isn't calculated again for the mean values without four-phonon scattering and with one isotope of each element, but is held at 0.49 W/(m K).", "By the fitted force constants, the lowest optical mode at Γ is 91 cm⁻¹, with 59% of its kinetic energy on Zn, 29% on Te and 11% on O; and the lowest mode of the waves that double the cell, at the zone-boundary point q = (1, 0, 0), is 62 cm⁻¹, moving the atoms mostly along c, with 38% of its kinetic energy on Zn, 34% on Te and 22% on O. A mode can be low because its atoms are heavy, so these shares needn't show which atom is held most loosely.", "A separate calculation of its harmonic spectrum, by frozen waves, found no imaginary mode at its own wavevectors."]}, "run_times": {"this_property": ["Drawing of randomly displaced supercells: 2 s on 4 vCPUs (AMD EPYC).", "r²SCAN single point, 66 runs: from 8 s (60 atoms, 2×2×2 k-mesh) to 21 s (100 atoms, 6 k-points) on 16 vCPUs, summing to 14 min.", "r²SCAN single point, 8 runs (60 atoms): from 15 s (4 k-points) to 22 s (6 k-points) on 4 vCPUs (AMD EPYC), summing to 2.4 min.", "r²SCAN DFPT permittivity and Born charges with their ground state (20 atoms, 64 k-points, further k-points of its own for the field's response): 29 s on 16 vCPUs (AMD EPYC).", "phono3py and FourPhonon, phonon Boltzmann transport with three-phonon scattering and randomly sampled four-phonon processes, after a fit of force constants to given forces (20 atoms, 350 three-phonon q-points): 11 min on 16 vCPUs (AMD EPYC).", "Together these used 7.0 vCPU-hours."]}}